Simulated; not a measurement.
{"material": "I-4 Cu₂ZnGeTe₄(001) on Fm-3m MgO(100)", "family": "junctions of semiconductors and insulators", "design": {"substrate": "MgO", "film": "Cu2ZnGeTe4", "fit": 1}, "method": "One abrupt interface between two stoichiometric slabs in vacuum, at 0 K, with the film strained to the substrate. Indices are on the axes of each space group's standard setting. Each crystal was relaxed beforehand in r²SCAN+rVV10 in VASP. The learned potential PET-MAD ranked its faces and endings, and with D3 chose the arrangement, and but for magnetic metals and some other magnets set the film's thinning and inner displacements and each slab's far face, which DFT holds as they are. r²SCAN+rVV10 in our DFT code (PAW, 480 eV, dipole correction) relaxed up to 6 Å on each side of the interface, and the same atoms of each slab alone, for up to three pairs of endings. The values are those of the pair with the highest work of separation less the cost of its two cuts, which is the potential's less what the bare slabs gain in DFT. Band edges are those of the unstrained bulk crystals in HSE06, plus any spin–orbit shift from r²SCAN in VASP, lined up by the atoms' potentials in each slab's middle, and followed to the interface along any field there.", "check_against_measurements": {"summary": "The valence offsets were compared with published measurements on 103 pairs, whatever face was measured, and the conduction offsets on 40, many of them derived from measured gaps. They were 0.91 and 0.93 eV off (root mean square). Half of the valence offsets were within 0.38 eV, but 19 missed by over 1 eV, and the worst by 3.9 eV. Sorted afterwards, those with a face that is said to be made neutral by a partly filled plane, or with a warning of a field, did no better than predicting no change, and those with a gap of over 6 eV were about 1.2 eV off. The work and the dipole are unchecked. About a fifth of the library was added after this comparison: most of its magnets, ordered alloys and semimetals, every crystal of over 24 atoms, and those with Pr, Nd or a noble gas.", "properties": {"valence offset": {"bar": "missed, with a mean error in a change of 0.92 eV, against a bar of 0.35 and 1.76 for predicting no change", "least_change_taken_as_resolved": "0.95 eV"}, "conduction offset": {"bar": "missed, with a mean error in a change of 0.70 eV, against a bar of 0.35 and 1.42 for predicting no change", "least_change_taken_as_resolved": "0.95 eV"}}}, "warnings": ["Spin–orbit coupling may close or invert Cu₂ZnGeTe₄'s gap, which these edges don't allow for, so they may be out by a few tenths of an eV.", "Nothing tests how far the two crystals would react in time, or whether this interface could be grown. Other faces, endings or oxygen contents can give very different values."], "caution": "Some of these results are doubtful; see the notes after them.", "substrate": {"formula": "MgO", "space_group": "Fm-3m", "lattice_lengths_A": [4.185, 4.185, 4.185], "face": "(100)", "cells_in_the_ending": 1, "outer_planes_before_relaxing": "MgO, MgO at 2.1 Å", "on_the_relaxed_bare_face": "each element's outermost atom lies at a depth of 0.0 Å for O and 0.0 Å for Mg", "hse06_gap_eV": 6.69, "r2scan_rvv10_gap_without_spin_orbit_coupling_eV": 5.78, "spin_orbit_coupling_included": false, "bare_ionisation_energy_eV": 6.3, "bare_electron_affinity_eV": -0.39}, "film": {"formula": "Cu2ZnGeTe4", "space_group": "I-4", "lattice_lengths_A": [5.994, 5.994, 11.93], "face": "(001)", "cells_in_the_ending": 2, "outer_planes_before_relaxing": "CuGe, Te₄ at 1.5 Å, Cu₂Zn₂ at 3.0 Å", "on_the_relaxed_bare_face": "each element's outermost atom lies at a depth of 0.0 Å for Ge, 0.3 Å for Te, 0.9 Å for Cu and 1.9 Å for Zn", "note": "The lattice lengths are the unstrained crystal's, and the bare levels the strained film's.", "hse06_gap_eV": 0.39, "r2scan_rvv10_gap_without_spin_orbit_coupling_eV": 0.04, "spin_orbit_coupling_included": true, "bare_ionisation_energy_eV": 5.42, "bare_electron_affinity_eV": 5.03}, "fit": "2 cells of Cu₂ZnGeTe₄(001) on 8 of MgO(100), with [110] along [001], in 70.0 Å² and 208 atoms; the film is strained by −1.3% and −1.3% in the plane and +1.6% along its normal", "values": {"valence_offset_eV": 1.9, "conduction_offset_eV": -4.4, "work_of_separation_J_per_m2": 0.52, "shortest_distance_across_A": 2.01, "interface_dipole_eV": 1.03, "alignment": "straddling (type I), with the lower conduction edge in Cu₂ZnGeTe₄ and the higher valence edge in Cu₂ZnGeTe₄"}, "standard_errors": {}, "definitions": {"valence_offset_eV": "The film's valence edge less the substrate's.", "conduction_offset_eV": "The film's conduction edge less the substrate's.", "work_of_separation_J_per_m2": "The energy to part the interface into two relaxed slabs, with the film still strained.", "shortest_distance_across_A": "The shortest distance between an atom of the substrate and one of the film.", "interface_dipole_eV": "How far joining raises the film's levels against the substrate's, from where a common vacuum level puts them."}, "search": ["the learned potential PET-MAD, with D3's dispersion, relaxed 32 placings, and has a work of separation of 0.78 J/m² for this one", "MgO ends, before relaxing and in one cell of its face, in MgO, MgO at 2.1 Å", "Cu₂ZnGeTe₄(001) is made neutral by a partly filled outer plane, and ends, before relaxing and in 2 cells of its face, in CuGe, Te₄ at 1.5 Å, Cu₂Zn₂ at 3.0 Å"], "other_endings": [], "bonding": "shortest distance across 2.01 Å (Cu–O, the film's atom first); contacts within 1.17 times their covalent radii and 0.7 Å of both atoms' shortest: Cu–O 1.4 per nm² at 2.01 Å, Ge–Mg 1.4 per nm² at 2.95 Å, Te–Mg 4.3 per nm² at 3.20–3.24 Å", "structure": {"cell_A": [[5.918, 5.918, 0.0], [-5.918, 5.918, 0.0], [0.0, 0.0, 56.0]], "symbols": "Mg O Mg O Mg O Mg O Mg O Mg O Mg O Mg O Mg O Mg O Mg O Mg O Mg O Mg O Mg O Mg O Mg O Mg O Mg O Mg O Mg O Mg O Mg O Mg O Mg O Mg O Mg O Mg O Mg O Mg O Mg O Mg O Mg O Mg O Mg O Mg O Mg O Mg O Mg O Mg O Mg O Mg O Mg O Mg O Mg O Mg O Mg O Mg O Mg O Mg O Mg O Mg O Mg O Mg O Mg O Mg O Mg O Mg O Mg O Mg O Mg O Mg O Mg O Mg O Mg O Mg O Mg O Mg O Mg O Mg O Mg O Mg O Cu Ge Te Te Te Te Cu Zn Cu Zn Te Te Te Te Cu Ge Cu Ge Te Te Te Te Cu Zn Cu Zn Te Te Te Te Cu Ge Cu Ge Te Te Te Te Cu Zn Cu Zn Te Te Te Te Cu Ge Cu Ge Te Te Te Te Cu Zn Cu Zn Te Te Te Te Cu Ge", "substrate_atoms": 144, "positions_from_the_learned_potential_A": [[2.96, 8.88, 7.28], [-1.48, 4.44, 7.27], [-1.48, 4.44, 9.37], [2.96, 8.88, 9.39], [-0.0, 5.92, 11.47], [-1.48, 4.44, 11.48], [-1.48, 4.44, 13.57], [-2.96, 5.92, 13.57], [-2.96, 2.96, 15.66], [-1.48, 4.44, 15.66], [-1.48, 4.44, 17.75], [-0.0, 2.96, 17.75], [2.96, 8.87, 19.87], [-1.48, 4.44, 19.82], [-1.48, 4.44, 21.96], [2.97, 8.87, 21.92], [-2.98, 2.99, 24.12], [-1.48, 4.45, 24.0], [-2.96, 5.92, 7.28], [-1.48, 7.4, 7.27], [-1.48, 7.4, 9.37], [-2.96, 5.92, 9.39], [-0.0, 8.88, 11.47], [-1.48, 7.4, 11.48], [-1.48, 7.4, 13.57], [2.96, 2.96, 13.57], [-2.96, 5.92, 15.66], [-1.48, 7.4, 15.66], [-1.48, 7.4, 17.75], [-0.0, 5.92, 17.75], [-2.96, 5.92, 19.86], [-1.48, 7.4, 19.82], [-1.48, 7.4, 21.96], [-2.96, 5.92, 21.9], [-2.96, 5.92, 24.03], [-1.47, 7.4, 24.0], [5.92, 5.92, 7.28], [1.48, 1.48, 7.27], [1.48, 1.48, 9.37], [5.92, 5.92, 9.39], [2.96, 2.96, 11.47], [1.48, 1.48, 11.48], [1.48, 1.48, 13.57], [0.0, 2.96, 13.57], [0.0, 0.0, 15.66], [1.48, 1.48, 15.66], [1.48, 1.48, 17.75], [-2.96, 5.92, 17.75], [5.92, 5.92, 19.87], [1.48, 1.48, 19.82], [-4.43, 7.39, 21.96], [5.91, 5.93, 21.92], [-5.88, 5.89, 24.12], [-4.43, 7.39, 24.0], [-0.0, 2.96, 7.28], [1.48, 4.44, 7.27], [1.48, 4.44, 9.37], [-0.0, 2.96, 9.39], [2.96, 5.92, 11.47], [1.48, 4.44, 11.48], [1.48, 4.44, 13.57], [0.0, 5.92, 13.57], [-0.0, 2.96, 15.66], [1.48, 4.44, 15.66], [1.48, 4.44, 17.75], [2.96, 2.96, 17.75], [0.0, 2.96, 19.86], [1.48, 4.44, 19.82], [1.49, 4.44, 21.96], [-0.0, 2.95, 21.92], [0.02, 2.97, 24.01], [1.49, 4.44, 24.02], [-0.0, 5.92, 7.28], [1.48, 7.4, 7.27], [1.48, 7.4, 9.37], [-0.0, 5.92, 9.39], [2.96, 8.88, 11.47], [1.48, 7.4, 11.48], [1.48, 7.4, 13.57], [0.0, 8.88, 13.57], [-0.0, 5.92, 15.66], [1.48, 7.4, 15.66], [1.48, 7.4, 17.75], [2.96, 5.92, 17.75], [0.0, 5.92, 19.87], [1.48, 7.4, 19.82], [1.48, 7.4, 21.97], [0.01, 5.92, 21.91], [-0.01, 5.93, 24.1], [1.48, 7.4, 24.02], [-0.0, 8.88, 7.28], [1.48, 10.36, 7.27], [1.48, 10.36, 9.37], [-0.0, 8.88, 9.39], [-2.96, 5.92, 11.47], [1.48, 10.36, 11.48], [-4.44, 4.44, 13.57], [-5.92, 5.92, 13.57], [-0.0, 8.88, 15.66], [-4.44, 4.44, 15.66], [-4.44, 4.44, 17.75], [-2.96, 2.96, 17.75], [0.0, 8.88, 19.86], [-4.44, 4.44, 19.82], [-4.44, 4.44, 21.95], [0.0, 8.88, 21.91], [0.0, 8.88, 24.04], [-4.43, 4.44, 23.98], [2.96, 2.96, 7.28], [4.44, 4.44, 7.27], [4.44, 4.44, 9.37], [2.96, 2.96, 9.39], [5.92, 5.92, 11.47], [4.44, 4.44, 11.48], [4.44, 4.44, 13.57], [2.96, 5.92, 13.57], [2.96, 2.96, 15.66], [4.44, 4.44, 15.66], [4.44, 4.44, 17.75], [-0.0, 8.88, 17.75], [-2.96, 8.88, 19.87], [4.44, 4.44, 19.82], [-1.48, 10.36, 21.97], [2.96, 2.97, 21.91], [-2.95, 8.86, 24.12], [4.44, 4.44, 24.02], [2.96, 5.92, 7.28], [4.44, 7.4, 7.27], [4.44, 7.4, 9.37], [2.96, 5.92, 9.39], [-0.0, 2.96, 11.47], [4.44, 7.4, 11.48], [-1.48, 1.48, 13.57], [2.96, 8.88, 13.57], [2.96, 5.92, 15.66], [-1.48, 1.48, 15.66], [4.44, 7.4, 17.75], [5.92, 5.92, 17.75], [2.96, 5.92, 19.87], [-1.48, 1.48, 19.82], [4.44, 7.4, 21.97], [2.97, 5.92, 21.93], [2.95, 5.91, 24.06], [4.44, 7.39, 24.1], [-0.91, 6.6, 47.6], [2.52, 8.85, 48.73], [0.58, 3.19, 48.43], [-3.1, 5.63, 48.45], [-0.16, 8.8, 48.64], [2.44, 5.35, 48.42], [-4.41, 7.27, 46.9], [-1.29, 4.22, 46.9], [1.47, 7.33, 46.98], [-1.56, 10.27, 46.89], [0.15, 5.83, 45.3], [2.96, 8.76, 45.4], [0.07, 11.69, 45.41], [-2.99, 8.69, 45.33], [1.5, 4.28, 43.82], [4.46, 7.24, 43.83], [1.5, 10.19, 43.82], [-1.45, 7.24, 43.83], [-2.94, 5.7, 42.3], [0.02, 2.86, 42.3], [2.98, 5.7, 42.3], [0.02, 8.78, 42.3], [-1.46, 4.28, 40.79], [-4.41, 7.24, 40.8], [-1.46, 10.2, 40.79], [1.5, 7.24, 40.8], [-2.87, 8.72, 39.29], [-0.04, 11.68, 39.29], [3.05, 8.72, 39.29], [-0.04, 5.76, 39.29], [-1.45, 7.24, 37.76], [1.5, 10.19, 37.77], [4.46, 7.24, 37.76], [1.5, 4.28, 37.77], [0.02, 2.74, 36.24], [-2.94, 5.82, 36.24], [0.02, 8.65, 36.24], [2.98, 5.82, 36.24], [-4.41, 7.24, 34.73], [-1.46, 4.28, 34.74], [1.5, 7.24, 34.73], [-1.46, 10.2, 34.74], [0.09, 5.76, 33.23], [2.92, 8.72, 33.23], [0.09, 11.68, 33.23], [-2.99, 8.72, 33.23], [1.5, 4.28, 31.7], [4.46, 7.24, 31.7], [1.5, 10.19, 31.7], [-1.45, 7.24, 31.7], [-2.84, 5.58, 30.22], [0.13, 2.77, 30.19], [2.95, 5.72, 30.2], [-0.01, 8.82, 30.19], [-1.27, 4.22, 28.64], [-4.32, 7.03, 28.63], [-1.49, 10.27, 28.68], [1.58, 7.32, 28.65], [2.89, 2.91, 27.25], [0.06, 11.53, 27.14], [-3.12, 3.12, 27.19], [-0.17, 6.06, 27.18], [-1.18, 1.74, 26.28], [0.35, 3.54, 26.8]], "relaxed_positions_A": [[2.96, 8.88, 7.28], [-1.48, 4.44, 7.27], [-1.48, 4.44, 9.37], [2.96, 8.88, 9.39], [-0.0, 5.92, 11.47], [-1.48, 4.44, 11.48], [-1.48, 4.44, 13.57], [-2.96, 5.92, 13.57], [-2.96, 2.96, 15.66], [-1.48, 4.44, 15.66], [-1.48, 4.44, 17.75], [0.0, 2.96, 17.75], [2.96, 8.88, 19.85], [-1.48, 4.43, 19.85], [-1.49, 4.44, 21.95], [2.97, 8.86, 21.96], [-3.0, 2.99, 24.08], [-1.48, 4.43, 24.04], [-2.96, 5.92, 7.28], [-1.48, 7.4, 7.27], [-1.48, 7.4, 9.37], [-2.96, 5.92, 9.39], [-0.0, 8.88, 11.47], [-1.48, 7.4, 11.48], [-1.48, 7.4, 13.57], [2.96, 2.96, 13.57], [-2.96, 5.92, 15.66], [-1.48, 7.4, 15.66], [-1.48, 7.4, 17.75], [0.0, 5.92, 17.75], [-2.96, 5.92, 19.85], [-1.48, 7.4, 19.85], [-1.48, 7.4, 21.95], [-2.96, 5.91, 21.94], [-2.96, 5.92, 24.04], [-1.48, 7.4, 24.04], [5.92, 5.92, 7.28], [1.48, 1.48, 7.27], [1.48, 1.48, 9.37], [5.92, 5.92, 9.39], [2.96, 2.96, 11.47], [1.48, 1.48, 11.48], [1.48, 1.48, 13.57], [0.0, 2.96, 13.57], [0.0, 0.0, 15.66], [1.48, 1.48, 15.66], [1.48, 1.48, 17.75], [-2.96, 5.92, 17.75], [5.92, 5.92, 19.85], [1.48, 1.48, 19.85], [-4.43, 7.39, 21.95], [5.9, 5.93, 21.96], [-5.88, 5.87, 24.07], [-4.45, 7.39, 24.04], [-0.0, 2.96, 7.28], [1.48, 4.44, 7.27], [1.48, 4.44, 9.37], [-0.0, 2.96, 9.39], [2.96, 5.92, 11.47], [1.48, 4.44, 11.48], [1.48, 4.44, 13.57], [0.0, 5.92, 13.57], [0.0, 2.96, 15.66], [1.48, 4.44, 15.66], [1.48, 4.44, 17.75], [2.96, 2.96, 17.75], [0.0, 2.96, 19.84], [1.48, 4.44, 19.85], [1.48, 4.44, 21.95], [-0.01, 2.95, 21.94], [0.03, 2.99, 23.97], [1.47, 4.43, 24.08], [-0.0, 5.92, 7.28], [1.48, 7.4, 7.27], [1.48, 7.4, 9.37], [-0.0, 5.92, 9.39], [2.96, 8.88, 11.47], [1.48, 7.4, 11.48], [1.48, 7.4, 13.57], [0.0, 8.88, 13.57], [0.0, 5.92, 15.66], [1.48, 7.4, 15.66], [1.48, 7.4, 17.75], [2.96, 5.92, 17.75], [-0.0, 5.92, 19.85], [1.48, 7.4, 19.85], [1.48, 7.4, 21.96], [0.01, 5.91, 21.95], [-0.01, 5.93, 24.06], [1.48, 7.39, 24.06], [-0.0, 8.88, 7.28], [1.48, 10.36, 7.27], [1.48, 10.36, 9.37], [-0.0, 8.88, 9.39], [-2.96, 5.92, 11.47], [1.48, 10.36, 11.48], [-4.44, 4.44, 13.57], [-5.92, 5.92, 13.57], [0.0, 8.88, 15.66], [-4.44, 4.44, 15.66], [-4.44, 4.44, 17.75], [-2.96, 2.96, 17.75], [-0.0, 8.88, 19.85], [-4.44, 4.44, 19.85], [-4.44, 4.44, 21.95], [0.0, 8.88, 21.94], [-0.01, 8.87, 24.04], [-4.44, 4.44, 24.03], [2.96, 2.96, 7.28], [4.44, 4.44, 7.27], [4.44, 4.44, 9.37], [2.96, 2.96, 9.39], [5.92, 5.92, 11.47], [4.44, 4.44, 11.48], [4.44, 4.44, 13.57], [2.96, 5.92, 13.57], [2.96, 2.96, 15.66], [4.44, 4.44, 15.66], [4.44, 4.44, 17.75], [0.0, 8.88, 17.75], [-2.96, 8.88, 19.85], [4.44, 4.44, 19.85], [-1.48, 10.35, 21.96], [2.95, 2.96, 21.95], [-2.95, 8.86, 24.08], [4.43, 4.44, 24.06], [2.96, 5.92, 7.28], [4.44, 7.4, 7.27], [4.44, 7.4, 9.37], [2.96, 5.92, 9.39], [-0.0, 2.96, 11.47], [4.44, 7.4, 11.48], [-1.48, 1.48, 13.57], [2.96, 8.88, 13.57], [2.96, 5.92, 15.66], [-1.48, 1.48, 15.66], [4.44, 7.4, 17.75], [5.92, 5.92, 17.75], [2.96, 5.92, 19.85], [-1.48, 1.48, 19.85], [4.43, 7.39, 21.93], [2.97, 5.93, 21.97], [2.93, 5.89, 24.06], [4.44, 7.39, 24.22], [-0.91, 6.63, 47.73], [2.52, 8.88, 48.86], [0.58, 3.22, 48.56], [-3.1, 5.66, 48.58], [-0.16, 8.83, 48.77], [2.44, 5.37, 48.55], [-4.41, 7.29, 47.04], [-1.29, 4.24, 47.03], [1.47, 7.35, 47.11], [-1.56, 10.3, 47.02], [0.15, 5.86, 45.43], [2.95, 8.79, 45.53], [0.07, 11.72, 45.54], [-2.99, 8.72, 45.46], [1.5, 4.3, 43.95], [4.46, 7.26, 43.96], [1.5, 10.22, 43.95], [-1.45, 7.26, 43.96], [-2.94, 5.72, 42.43], [0.02, 2.89, 42.43], [2.98, 5.72, 42.43], [0.02, 8.81, 42.43], [-1.46, 4.31, 40.92], [-4.42, 7.27, 40.93], [-1.46, 10.23, 40.92], [1.5, 7.27, 40.93], [-2.87, 8.74, 39.42], [-0.04, 11.7, 39.42], [3.05, 8.74, 39.42], [-0.04, 5.78, 39.42], [-1.45, 7.26, 37.89], [1.5, 10.22, 37.9], [4.46, 7.26, 37.89], [1.5, 4.3, 37.9], [0.02, 2.76, 36.37], [-2.94, 5.85, 36.37], [0.02, 8.68, 36.37], [2.98, 5.85, 36.37], [-4.42, 7.27, 34.86], [-1.46, 4.31, 34.87], [1.5, 7.27, 34.86], [-1.46, 10.23, 34.87], [0.09, 5.79, 33.36], [2.92, 8.74, 33.36], [0.09, 11.7, 33.36], [-2.99, 8.74, 33.36], [1.5, 4.3, 31.83], [4.46, 7.26, 31.84], [1.5, 10.22, 31.83], [-1.45, 7.26, 31.84], [-2.84, 5.61, 30.36], [0.12, 2.8, 30.31], [2.94, 5.74, 30.32], [-0.0, 8.84, 30.3], [-1.3, 4.27, 28.78], [-4.29, 7.08, 28.78], [-1.48, 10.33, 28.79], [1.6, 7.34, 28.71], [2.89, 2.95, 27.37], [0.1, 11.57, 27.3], [-3.06, 3.15, 27.28], [-0.2, 6.08, 27.29], [-1.1, 1.76, 26.17], [0.38, 3.6, 26.84]], "largest_force_eV_per_A": 0.041}, "notes_on_the_results": {"known_limit": "Our DFT code often warns that a k-mesh, which is shifted off Γ, lacks the crystal's symmetry. For 107 bulk crystals with that warning, the HSE06 gaps were within 0.1 eV of VASP's. Its effect on the slabs is untested. ", "warnings": ["The slab of Cu₂ZnGeTe₄ carries a field, by which its levels are put 0.13 eV higher at the interface than in its middle. The values are less sure for that.", "Cu₂ZnGeTe₄'s bare levels, and so the dipole, are those of its partly filled plane, and may be far from a real surface's. So may the line-up, where the crystals hardly bond.", "The joined cell has next to no gap in r²SCAN, so the offsets depend on how the states there are filled.", "The joined cell has rearranged, moving an atom of Ge in Cu₂ZnGeTe₄ by 1.7 Å, and another search could end elsewhere.", "Alone, the slab of Cu₂ZnGeTe₄ has rearranged, moving an atom of Cu by 2.1 Å. Its bare levels are that slab's, and the work is measured against it."]}, "run_times": ["structure search with the learned potential PET-MAD and D3 (208 atoms): 488 s on 16 vCPUs (Intel Xeon).", "r²SCAN+rVV10 potentials and edges of a bulk crystal in our DFT code, 2 runs (2 to 8 atoms): 6 to 10 s each on 16 vCPUs (AMD EPYC, Intel Xeon).", "HSE06 band edges of a bulk crystal in our DFT code, 2 runs (2 to 8 atoms): 4 to 16 s each on 16 vCPUs (AMD EPYC).", "r²SCAN+rVV10 relaxation of a slab in our DFT code, 3 runs (64 to 208 atoms): 53 to 1,121 s each on 16 vCPUs (AMD EPYC).", "r²SCAN+rVV10 single point of a slab in our DFT code, 3 runs (64 to 208 atoms): 60 to 610 s each on 16 vCPUs (AMD EPYC, Intel Xeon)."]}